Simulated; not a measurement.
{"formula": "LaNd3Al4O12", "space_group": "R32", "property": "refractive index and optical absorption", "method": {"name": "r²SCAN by independent particles, moved to HSE06's gap, without excitons, local fields, phonons or spin–orbit coupling", "program": "our DFT code", "known_error": "We have no test with 4f electrons held in the core, and in our tests on 54 other crystals with direct gaps over 1.2 eV, it missed the refractive index measured below the gap by 3% on average."}, "notes": ["The 4f electrons of Nd are held in the core, so every transition from or to them is missing, and the real crystal can absorb light below these onsets. r²SCAN misplaces the f levels of La, so the transitions from or to them are unreliable.", "Coordinates of k are in the reciprocal axes of the conventional cell.", "The remaining notes are on the crystal's structure and ground state.", "Nd is calculated as trivalent, with its 4f electrons held in the core, so their moment and levels are left out. Its PAW file is pslibrary's, regenerated with an added f projector that was set by agreement with VASP.", "The gap in r²SCAN is usually too narrow, but the 4f levels that are left out, above all Pr's and Tb's, can really lie inside a wide gap, and make the real one narrower still."], "structure": {"cell": {"a": 5.344, "c": 25.93}, "sites": [["La", "3a", 0, 0, 0], ["Nd", "3b", 0, 0, 0.5], ["Nd", "6c", 0, 0, 0.2497], ["Al", "6c", 0, 0, 0.1253], ["Al", "6c", 0, 0, 0.3753], ["O", "9d", 0.4607, 0, 0], ["O", "9e", 0.4524, 0, 0.5], ["O", "18f", 0.0014, 0.5477, 0.2494]], "relaxed_in": "r²SCAN", "starting_structure": "a guess, made by putting other elements into another crystal's structure, and relaxing or resizing it with learned potentials"}, "values": {"refractive_index_at_long_wavelengths": 2.0, "electronic_permittivity": 3.99, "refractive_index_at_589_nm": 2.03, "refractive_index_at_589_nm_by_polarisation": {"across c": 2.04, "along c": 2.01}, "birefringence_at_long_wavelengths": 0.026, "birefringence_at_589_nm": 0.027, "abbe_number": 49, "onset_of_direct_absorption_at_1_per_μm_eV": 5.95, "onset_above_band_gap_eV": 0.31, "onset_of_direct_absorption_at_10_per_μm_eV": 6.61, "direct_absorption_at_589_nm_per_μm": 0, "efficiency_of_an_ideal_solar_cell_0.5_μm_thick_by_direct_absorption_percent": 0.0}, "ground_state": {"method": "r²SCAN", "program": "our DFT code", "energy_above_hull_meV_per_atom": 2, "magnetic_order_without_4f_moments": "none"}, "notes_on_the_results": {"notes": ["Every transition is moved up by 1.00 eV, which makes the least direct gap 5.69 eV, as in HSE06. The band gap in HSE06 is 5.64 eV, and without phonons nothing is absorbed between the two. The calculated cell is nearly 4 copies of a smaller one, whose bands it folds together, so the least direct gap here may be an indirect gap of that smaller cell.", "The transition across r²SCAN's least direct gap, at a point near k = (0, 0, 0.04) in this cell's folded zone, is weak: its Kane energy 2|p|²/m is 0.05 eV, as a mean over polarisations (0.07 across c and 0.00 along c). That is summed over the 2 transitions within about 0.03 eV of the lowest. The first transition at that point whose mean Kane energy is 1 eV or more lies 1.13 eV higher.", "The polarisations' onsets lie close together: their spread, from where one reaches 1 per μm to where all do, is 0.01 eV.", "Up to 13 eV, the mean ε₂, smoothed by 0.1 eV, has a peak of 6.9 at 8.8 eV.", "The onsets share the error of HSE06's gap. In our tests on crystals other than halides to which it gave 4 to 6 eV, HSE06 missed 14 measured band gaps by 0.4 eV on average, nearly always too narrow, and 28 edges of absorption by as much, either way."]}, "run_times": {"this_property": ["Our DFT code, HSE06 single point with band energies (20 atoms, 36 k-points, bands at 3 k-points): 61 s on 16 vCPUs (Intel Xeon).", "Our DFT code, r²SCAN single point with independent-particle optics (20 atoms, 108 k-points, 142 bands, k·p interpolation between the k-points): 2.5 min on 4 vCPUs (Intel Xeon).", "Our DFT code, r²SCAN single point with independent-particle optics (20 atoms, 108 k-points, 1 k-point for the optics, 61 empty bands): 30 s on 4 vCPUs (Intel Xeon).", "Together these used 28 vCPU-minutes."]}}